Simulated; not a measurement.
{"material": "I4/mmm Mn₂Au(103) on I-42d ZnSnSb₂(100)", "family": "metals on semiconductors and insulators", "design": {"substrate": "ZnSnSb2", "film": "Mn2Au", "fit": 1}, "method": "One abrupt interface between two stoichiometric slabs in vacuum, at 0 K, with the film strained to the substrate. Indices are on the axes of each space group's standard setting. Each crystal was relaxed beforehand in r²SCAN+rVV10 in VASP. The learned potential PET-MAD ranked its faces and endings, and with D3 chose the arrangement, and but for magnetic metals and some other magnets set the film's thinning and inner displacements and each slab's far face, which DFT holds as they are. r²SCAN+rVV10 in our DFT code (PAW, 480 eV, dipole correction) relaxed up to 6 Å on each side of the interface, and the same atoms of each slab alone, for up to three pairs of endings. The values are those of the pair with the highest work of separation less the cost of its two cuts, which is the potential's less what the bare slabs gain in DFT. Band edges are those of the unstrained bulk crystals in HSE06, plus any spin–orbit shift from r²SCAN in VASP, lined up by the atoms' potentials in each slab's middle, and followed to the interface along any field there.", "check_against_measurements": {"summary": "The barriers were compared with published measurements on 249 pairs, whatever face was measured and with a pair's two barriers related by its measured gap, and were 0.45 eV off for electrons and 0.53 for holes (root mean square), with the largest misses on wide gaps. Their differences between two substrates under one metal beat predicting none, though for electrons only narrowly without the gaps of over 5 eV, but those between two metals on one substrate didn't: they were 0.44 eV off against 0.38, though 70% of those measured at 0.2 eV or more had the right sign. The works were compared with those of 62 pairs, mostly from liquid drops on ceramics or glass and then raised by 28% (the median by which the solid metals' calculated surface energies exceed their liquids' measured surface tensions), and were 0.76 J/m² too high on average, most of all on nitrides, SiC and diamond, and their differences were worse than predicting none (1.04 against 0.54 J/m²). The dipole is unchecked. Where two metals' barriers were calculated to differ by 0.65 eV or more, the measured difference was typically a third of that, so a ranking of metals is the calculation's, and may not hold in real contacts. The 25 electron barriers that were calculated at 0.6 eV or less, with 1.5 eV or more for holes, were 0.5 eV too low on average. About a fifth of the library was added after this comparison: most of its magnets, ordered alloys and semimetals, every crystal of over 24 atoms, and those with Pr, Nd or a noble gas. Eleven electron barriers with those metals, seven of them Cr's, were then 0.77 eV off, or 0.43 without Cr on BN, which was 2.2 eV too low. Three more were stopped unfinished.", "properties": {"electron barrier": {"bar": "missed, with an error in a change of substrate of 0.63 eV, against a bar of 0.40 and 1.31 for predicting no change", "least_change_taken_as_resolved": "0.65 eV"}, "hole barrier": {"bar": "missed, with an error in a change of substrate of 0.80 eV, against a bar of 0.40 and 1.71 for predicting no change", "least_change_taken_as_resolved": "0.8 eV"}}, "failed": {"a barrier's change between two metals on one substrate": "an error of 0.44 eV, against a bar of 0.40 and 0.38 for predicting no change", "work of separation": "an error in a change of 1.04 J/m², against a bar of 0.45 and 0.54 for predicting no change"}}, "warnings": ["r²SCAN often makes a magnetic metal's moments too large, as it may Mn₂Au's.", "Nothing tests how far the two crystals would react in time, or whether this interface could be grown. Other faces, endings or oxygen contents can give very different values."], "caution": "Some of these results are doubtful; see the notes after them.", "substrate": {"formula": "ZnSnSb2", "space_group": "I-42d", "lattice_lengths_A": [6.287, 6.287, 12.616], "face": "(100)", "cells_in_the_ending": 1, "outer_planes_before_relaxing": "Sb₂, Zn₂Sn₂ at 1.7 Å (the cut goes through a plane of Sb₃, and leaves it partly filled, with Sb₂)", "on_the_relaxed_bare_face": "each element's outermost atom lies at a depth of 0.0 Å for Sb, 1.7 Å for Sn and 1.8 Å for Zn", "hse06_gap_eV": 0.36, "r2scan_rvv10_gap_without_spin_orbit_coupling_eV": 0.23, "spin_orbit_coupling_included": true, "bare_ionisation_energy_eV": 4.48, "bare_electron_affinity_eV": 4.12}, "film": {"formula": "Mn2Au", "space_group": "I4/mmm", "lattice_lengths_A": [3.306, 3.306, 8.453], "face": "(103)", "cells_in_the_ending": 1, "outer_planes_before_relaxing": "Mn₂Au, Mn₂Au at 2.2 Å", "on_the_relaxed_bare_face": "each element's outermost atom lies at a depth of 0.0 Å for Mn and 0.1 Å for Au", "space_group_note": "The group is that without the spins. The cell was relaxed in a magnetic order of lower symmetry.", "note": "The lattice lengths are the unstrained crystal's, and the bare levels the strained film's.", "bare_work_function_eV": 4.59}, "fit": "4 cells of Mn₂Au(103) on 1 of ZnSnSb₂(100), with [010] along [010], in 79.3 Å² and 128 atoms; the film is strained by −3.2% and −4.9% in the plane and +4.5% along its normal", "values": {"electron_barrier_eV": 0.4, "hole_barrier_eV": -0.03, "work_of_separation_J_per_m2": 1.58, "shortest_distance_across_A": 2.55, "interface_dipole_eV": 0.07}, "standard_errors": {"electron_barrier_eV": 0.2, "hole_barrier_eV": 0.2, "interface_dipole_eV": 0.2}, "definitions": {"electron_barrier_eV": "The substrate's conduction edge less the Fermi level.", "hole_barrier_eV": "The Fermi level less the substrate's valence edge.", "work_of_separation_J_per_m2": "The energy to part the interface into two relaxed slabs, with the film still strained.", "shortest_distance_across_A": "The shortest distance between an atom of the substrate and one of the film.", "interface_dipole_eV": "How far joining raises the film's levels against the substrate's, from where a common vacuum level puts them.", "standard_errors": "Rough allowances for tied endings, a field in a slab, charge in r²SCAN's bands or a semimetal's gap on the k-mesh. They aren't statistical, and leave out the method's own error."}, "search": ["the learned potential PET-MAD, with D3's dispersion, relaxed 32 placings, and has a work of separation of 2.00 J/m² for this one", "ZnSnSb₂ ends, before relaxing and in one cell of its face, in Sb₂, Zn₂Sn₂ at 1.7 Å (the cut goes through a plane of Sb₃, and leaves it partly filled, with Sb₂)", "Mn₂Au ends, before relaxing and in one cell of its face, in Mn₂Au, Mn₂Au at 2.2 Å", "the potential has no spin, and was given V in place of Mn", "in the search, magnetic Mn₂Au kept its bulk's structure throughout"], "other_endings": [], "bonding": "shortest distance across 2.55 Å (Au–Zn, the film's atom first); contacts within 1.17 times their covalent radii and 0.7 Å of both atoms' shortest: Au–Zn 2.5 per nm² at 2.55–2.73 Å, Mn–Zn 3.8 per nm² at 2.64–2.87 Å, Mn–Sb 7.6 per nm² at 2.65–2.87 Å, Mn–Sn 5.0 per nm² at 2.79–3.14 Å, Au–Sn 1.3 per nm² at 2.81 Å, Au–Sb 2.5 per nm² at 3.01–3.13 Å", "magnetism": ["bulk Mn₂Au is antiferromagnetic, with 4.0 µB on Mn, which came lowest from 8 collinear starts in VASP's r²SCAN before it was relaxed, by 216 meV for each magnetic atom; longer and non-collinear orders weren't tried, and the real crystal's may differ", "in our DFT code's spheres, which differ from VASP's, its magnetic atoms nearest the interface have 3.7 to 4.0 µB on Mn, against 4.0 to 4.1 µB on Mn at the bare face; inside the slab they have 3.8 µB on Mn", "Mn₂Au's cells are counted as magnetic ones, and its slab's moments needn't cancel", "with spins started as in the bulk, the joined cell has 0.5 µB, and its parts −0.3"], "moments_of_the_structures_atoms_bohr_magnetons": [0.0, 0.0, 0.0, 0.0, 0.0, -0.0, -0.0, -0.0, 0.0, -0.0, -0.0, -0.0, 0.0, 0.0, -0.0, 0.0, -0.0, -0.0, 0.0, 0.0, 0.0, -0.0, -0.0, -0.0, 0.0, -0.0, 0.0, -0.0, 0.0, 0.0, -0.0, 0.0, -0.0, -0.0, 0.0, -0.0, -0.0, -0.0, 0.0, 0.0, 0.01, -0.0, -0.0, -0.0, 0.0, 0.01, -0.01, 0.0, -0.0, 0.02, 0.03, -0.02, 0.01, -0.03, 0.07, 0.01, 4.06, -0.01, -3.99, 3.86, -0.01, -3.83, 3.84, -0.0, -3.84, 3.8, -0.0, -3.79, 3.79, 0.01, -3.75, 3.66, 0.01, -3.85, 4.05, -0.01, -3.99, 3.86, -0.01, -3.83, 3.84, -0.0, -3.83, 3.79, -0.0, -3.81, 3.83, -0.0, -3.81, 3.76, 0.04, -3.79, 4.06, -0.01, -3.99, 3.86, -0.01, -3.83, 3.84, -0.0, -3.84, 3.8, -0.0, -3.82, 3.81, 0.01, -3.79, 3.77, 0.05, -3.98, 4.05, -0.01, -3.99, 3.87, -0.01, -3.83, 3.84, -0.0, -3.83, 3.79, -0.0, -3.8, 3.82, 0.0, -3.76, 3.87, 0.07, -3.69], "structure": {"cell_A": [[6.287, 0.0, 0.0], [0.0, 12.616, 0.0], [0.0, 0.0, 48.0]], "symbols": "Sb Sb Zn Zn Sn Sn Sb Sb Sb Sb Zn Zn Sn Sn Sb Sb Sb Sb Zn Zn Sn Sn Sb Sb Sb Sb Zn Zn Sn Sn Sb Sb Sb Sb Zn Zn Sn Sn Sb Sb Sb Sb Zn Zn Sn Sn Sb Sb Sb Sb Zn Zn Sn Sn Sb Sb Mn Au Mn Mn Au Mn Mn Au Mn Mn Au Mn Mn Au Mn Mn Au Mn Mn Au Mn Mn Au Mn Mn Au Mn Mn Au Mn Mn Au Mn Mn Au Mn Mn Au Mn Mn Au Mn Mn Au Mn Mn Au Mn Mn Au Mn Mn Au Mn Mn Au Mn Mn Au Mn Mn Au Mn Mn Au Mn Mn Au Mn Mn Au Mn", "substrate_atoms": 56, "positions_from_the_learned_potential_A": [[5.5, 4.49, 6.93], [1.2, 2.34, 6.89], [2.34, 8.56, 9.01], [0.42, 0.64, 8.72], [3.28, 3.42, 8.56], [0.52, 6.52, 8.63], [1.5, 11.02, 9.8], [4.62, 7.72, 10.06], [4.75, 1.57, 10.14], [1.66, 4.73, 10.47], [6.25, 3.11, 11.68], [3.2, 6.33, 11.76], [6.22, 9.46, 11.63], [3.09, 12.53, 11.67], [4.72, 4.73, 13.09], [1.4, 1.58, 13.26], [1.74, 7.88, 13.26], [4.72, 11.04, 13.43], [3.14, 9.46, 14.83], [0.0, 0.0, 14.83], [3.14, 3.15, 14.83], [0.0, 6.31, 14.83], [1.57, 11.04, 16.24], [4.55, 7.88, 16.4], [4.88, 1.58, 16.4], [1.57, 4.73, 16.57], [0.0, 3.15, 17.98], [3.14, 6.31, 17.98], [0.0, 9.46, 17.98], [3.14, 0.0, 17.98], [4.72, 4.73, 19.38], [1.4, 1.58, 19.55], [1.74, 7.88, 19.55], [4.72, 11.04, 19.72], [3.14, 9.46, 21.12], [0.0, 0.0, 21.12], [3.14, 3.15, 21.12], [0.0, 6.31, 21.12], [1.57, 11.04, 22.52], [4.55, 7.88, 22.69], [4.88, 1.58, 22.69], [1.57, 4.73, 22.86], [6.24, 3.17, 24.27], [3.16, 6.29, 24.19], [6.27, 9.48, 24.29], [3.23, 12.55, 24.28], [4.52, 4.67, 25.68], [1.23, 1.3, 25.69], [2.02, 8.11, 25.7], [4.8, 11.02, 26.17], [3.56, 9.14, 27.6], [0.4, 12.25, 27.7], [2.54, 3.21, 27.29], [4.92, 6.66, 27.66], [4.83, 1.58, 27.76], [1.62, 6.18, 27.75], [0.16, 6.51, 41.11], [4.87, 4.4, 41.1], [4.87, 8.59, 41.08], [0.16, 8.95, 38.87], [4.87, 6.83, 38.86], [0.16, 4.72, 38.84], [4.87, 5.07, 36.63], [4.87, 9.27, 36.62], [0.16, 7.15, 36.6], [4.87, 7.51, 34.39], [0.16, 5.4, 34.38], [0.16, 9.59, 34.36], [4.87, 9.95, 32.15], [0.16, 7.83, 32.14], [4.87, 5.72, 32.12], [0.16, 6.07, 29.91], [0.16, 10.27, 29.9], [4.87, 8.15, 29.88], [1.73, 0.2, 41.11], [0.16, 10.7, 41.1], [0.16, 2.28, 41.08], [1.73, 2.64, 38.87], [0.16, 0.52, 38.86], [1.73, 11.03, 38.84], [0.16, 11.38, 36.63], [0.16, 2.96, 36.62], [1.73, 0.85, 36.6], [0.16, 1.2, 34.39], [1.73, 11.7, 34.38], [1.73, 3.28, 34.36], [0.16, 3.64, 32.15], [1.73, 1.52, 32.14], [0.16, 12.03, 32.12], [1.73, 12.38, 29.91], [1.73, 3.96, 29.9], [0.16, 1.85, 29.88], [3.3, 6.51, 41.11], [1.73, 4.4, 41.1], [1.73, 8.59, 41.08], [3.3, 8.95, 38.87], [1.73, 6.83, 38.86], [3.3, 4.72, 38.84], [1.73, 5.07, 36.63], [1.73, 9.27, 36.62], [3.3, 7.15, 36.6], [1.73, 7.51, 34.39], [3.3, 5.4, 34.38], [3.3, 9.59, 34.36], [1.73, 9.95, 32.15], [3.3, 7.83, 32.14], [1.73, 5.72, 32.12], [3.3, 6.07, 29.91], [3.3, 10.27, 29.9], [1.73, 8.15, 29.88], [4.87, 0.2, 41.11], [3.3, 10.7, 41.1], [3.3, 2.28, 41.08], [4.87, 2.64, 38.87], [3.3, 0.52, 38.86], [4.87, 11.03, 38.84], [3.3, 11.38, 36.63], [3.3, 2.96, 36.62], [4.87, 0.85, 36.6], [3.3, 1.2, 34.39], [4.87, 11.7, 34.38], [4.87, 3.28, 34.36], [3.3, 3.64, 32.15], [4.87, 1.52, 32.14], [3.3, 12.03, 32.12], [4.87, 12.38, 29.91], [4.87, 3.96, 29.9], [3.3, 1.85, 29.88]], "relaxed_positions_A": [[5.5, 4.49, 6.93], [1.2, 2.34, 6.89], [2.34, 8.56, 9.01], [0.42, 0.64, 8.72], [3.28, 3.42, 8.56], [0.52, 6.52, 8.63], [1.5, 11.02, 9.8], [4.62, 7.72, 10.06], [4.75, 1.57, 10.14], [1.66, 4.73, 10.47], [6.25, 3.11, 11.68], [3.2, 6.33, 11.76], [6.22, 9.46, 11.63], [3.09, 12.53, 11.67], [4.72, 4.73, 13.09], [1.4, 1.58, 13.26], [1.74, 7.88, 13.26], [4.72, 11.04, 13.43], [3.14, 9.46, 14.83], [0.0, 0.0, 14.83], [3.14, 3.15, 14.83], [0.0, 6.31, 14.83], [1.57, 11.04, 16.24], [4.55, 7.88, 16.4], [4.88, 1.58, 16.4], [1.57, 4.73, 16.57], [0.0, 3.15, 17.98], [3.14, 6.31, 17.98], [0.0, 9.46, 17.98], [3.14, 0.0, 17.98], [4.72, 4.73, 19.38], [1.4, 1.58, 19.55], [1.74, 7.88, 19.55], [4.72, 11.04, 19.72], [3.14, 9.46, 21.12], [0.0, 0.0, 21.12], [3.14, 3.15, 21.12], [0.0, 6.31, 21.12], [1.57, 11.04, 22.52], [4.55, 7.88, 22.69], [4.88, 1.58, 22.69], [1.57, 4.73, 22.86], [6.27, 3.13, 24.29], [3.15, 6.3, 24.18], [6.26, 9.49, 24.29], [3.21, 12.57, 24.3], [4.49, 4.62, 25.63], [1.22, 1.27, 25.79], [2.04, 8.16, 25.69], [4.8, 11.03, 26.17], [3.56, 9.18, 27.63], [0.4, 12.16, 27.75], [2.48, 3.31, 27.32], [4.88, 6.53, 27.67], [4.85, 1.71, 27.89], [1.56, 6.23, 27.75], [0.16, 6.44, 41.03], [4.88, 4.33, 41.02], [4.88, 8.52, 41.0], [0.16, 8.88, 38.79], [4.88, 6.77, 38.78], [0.16, 4.65, 38.76], [4.88, 5.01, 36.55], [4.88, 9.2, 36.54], [0.16, 7.09, 36.52], [4.88, 7.5, 34.34], [0.16, 5.37, 34.34], [0.16, 9.54, 34.31], [4.9, 9.98, 32.09], [0.16, 7.84, 32.13], [4.87, 5.7, 32.11], [0.11, 6.11, 30.03], [0.2, 10.37, 29.8], [4.9, 8.22, 29.89], [1.73, 0.14, 41.03], [0.16, 10.64, 41.02], [0.16, 2.22, 41.0], [1.73, 2.57, 38.79], [0.16, 0.46, 38.78], [1.73, 10.96, 38.76], [0.16, 11.31, 36.55], [0.16, 2.89, 36.54], [1.73, 0.78, 36.52], [0.16, 1.19, 34.37], [1.73, 11.68, 34.33], [1.73, 3.24, 34.32], [0.16, 3.66, 32.13], [1.73, 1.53, 32.18], [0.16, 12.01, 32.11], [1.8, 12.41, 29.98], [1.73, 4.0, 29.93], [0.24, 1.82, 29.95], [3.31, 6.44, 41.03], [1.73, 4.33, 41.02], [1.73, 8.52, 41.0], [3.31, 8.88, 38.79], [1.73, 6.77, 38.78], [3.31, 4.65, 38.76], [1.73, 5.01, 36.55], [1.73, 9.2, 36.54], [3.31, 7.09, 36.52], [1.73, 7.5, 34.34], [3.31, 5.37, 34.34], [3.31, 9.55, 34.3], [1.72, 9.97, 32.11], [3.3, 7.85, 32.11], [1.73, 5.71, 32.13], [3.33, 6.11, 29.97], [3.3, 10.28, 29.91], [1.72, 8.18, 29.85], [4.88, 0.14, 41.03], [3.31, 10.64, 41.02], [3.31, 2.22, 41.0], [4.88, 2.57, 38.79], [3.31, 0.46, 38.78], [4.88, 10.96, 38.76], [3.31, 11.31, 36.55], [3.31, 2.89, 36.54], [4.88, 0.78, 36.52], [3.31, 1.19, 34.37], [4.88, 11.67, 34.34], [4.88, 3.24, 34.32], [3.31, 3.66, 32.14], [4.88, 1.53, 32.15], [3.32, 12.01, 32.12], [4.86, 12.41, 29.94], [4.91, 3.97, 29.88], [3.24, 1.84, 29.99]], "largest_force_eV_per_A": 0.071}, "notes_on_the_results": {"known_limit": "Against measurements of liquid metals on crystals with a gap, this method's works of separation did worse than predicting no change. They are those of ideal, clean faces, and can be many times the measured ones, above all on diamond, SiC and nitrides. Our DFT code often warns that a k-mesh, which is shifted off Γ, lacks the crystal's symmetry. For 107 bulk crystals with that warning, the HSE06 gaps were within 0.1 eV of VASP's. Its effect on the slabs is untested. ", "warnings": ["ZnSnSb₂'s bare levels, and so the dipole, are those of its partly filled plane, and may be far from a real surface's. So may the line-up, where the crystals hardly bond.", "r²SCAN all but closes ZnSnSb₂'s gap, so its edges are less sure.", "The Fermi level has reached r²SCAN's own valence band, whose carriers hold it back, so the barriers are less sure. The edges are read just behind the relaxed atoms.", "A negative barrier's size isn't reliable, since the edges were corrected after the charge had settled, and the k-mesh misses the band's extremum. It means that there is little or no barrier, and that the other is about the gap.", "The joined cell has rearranged, moving an atom of Sb in ZnSnSb₂ by 2.0 Å, and another search could end elsewhere.", "Alone, the slab of ZnSnSb₂ has rearranged, moving an atom of Zn by 1.3 Å. Its bare levels are that slab's, and the work is measured against it."]}, "run_times": ["structure search with the learned potential PET-MAD and D3 (128 atoms): 290 s on 16 vCPUs (AMD EPYC).", "r²SCAN+rVV10 potentials and edges of a bulk crystal in our DFT code (8 atoms): 10 s on 16 vCPUs (AMD EPYC).", "HSE06 band edges of a bulk crystal in our DFT code (8 atoms): 34 s on 16 vCPUs (Intel Xeon).", "r²SCAN+rVV10 relaxation of a slab in our DFT code (128 atoms): 1,424 s on 60 vCPUs (Intel Xeon).", "r²SCAN+rVV10 single point of a slab in our DFT code (128 atoms): 475 s on 60 vCPUs (Intel Xeon).", "r²SCAN+rVV10 relaxation of a slab in our DFT code, 2 runs (56 to 72 atoms): 193 to 953 s each on 16 vCPUs (Intel Xeon).", "r²SCAN+rVV10 single point of a slab in our DFT code, 2 runs (56 to 72 atoms): 118 to 170 s each on 16 vCPUs (Intel Xeon)."]}